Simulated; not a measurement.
{"material": "R3m NiS(02-21) on F-43m InSb(110)", "family": "metals on semiconductors and insulators", "design": {"substrate": "InSb", "film": "NiS", "fit": 1}, "method": "One abrupt interface between two stoichiometric slabs in vacuum, at 0 K, with the film strained to the substrate. Indices are on the axes of each space group's standard setting. Each crystal was relaxed beforehand in r²SCAN+rVV10 in VASP. The learned potential PET-MAD ranked its faces and endings, and with D3 chose the arrangement, and but for magnetic metals and some other magnets set the film's thinning and inner displacements and each slab's far face, which DFT holds as they are. r²SCAN+rVV10 in our DFT code (PAW, 480 eV, dipole correction) relaxed up to 6 Å on each side of the interface, and the same atoms of each slab alone, for up to three pairs of endings. The values are those of the pair with the highest work of separation less the cost of its two cuts, which is the potential's less what the bare slabs gain in DFT. Band edges are those of the unstrained bulk crystals in HSE06, plus any spin–orbit shift from r²SCAN in VASP, lined up by the atoms' potentials in each slab's middle, and followed to the interface along any field there.", "check_against_measurements": {"summary": "The barriers were compared with published measurements on 249 pairs, whatever face was measured and with a pair's two barriers related by its measured gap, and were 0.45 eV off for electrons and 0.53 for holes (root mean square), with the largest misses on wide gaps. Their differences between two substrates under one metal beat predicting none, though for electrons only narrowly without the gaps of over 5 eV, but those between two metals on one substrate didn't: they were 0.44 eV off against 0.38, though 70% of those measured at 0.2 eV or more had the right sign. The works were compared with those of 62 pairs, mostly from liquid drops on ceramics or glass and then raised by 28% (the median by which the solid metals' calculated surface energies exceed their liquids' measured surface tensions), and were 0.76 J/m² too high on average, most of all on nitrides, SiC and diamond, and their differences were worse than predicting none (1.04 against 0.54 J/m²). The dipole is unchecked. Where two metals' barriers were calculated to differ by 0.65 eV or more, the measured difference was typically a third of that, so a ranking of metals is the calculation's, and may not hold in real contacts. The 25 electron barriers that were calculated at 0.6 eV or less, with 1.5 eV or more for holes, were 0.5 eV too low on average. About a fifth of the library was added after this comparison: most of its magnets, ordered alloys and semimetals, every crystal of over 24 atoms, and those with Pr, Nd or a noble gas. Eleven electron barriers with those metals, seven of them Cr's, were then 0.77 eV off, or 0.43 without Cr on BN, which was 2.2 eV too low. Three more were stopped unfinished.", "properties": {"electron barrier": {"bar": "missed, with an error in a change of substrate of 0.63 eV, against a bar of 0.40 and 1.31 for predicting no change", "least_change_taken_as_resolved": "0.65 eV"}, "hole barrier": {"bar": "missed, with an error in a change of substrate of 0.80 eV, against a bar of 0.40 and 1.71 for predicting no change", "least_change_taken_as_resolved": "0.8 eV"}}, "failed": {"a barrier's change between two metals on one substrate": "an error of 0.44 eV, against a bar of 0.40 and 0.38 for predicting no change", "work of separation": "an error in a change of 1.04 J/m², against a bar of 0.45 and 0.54 for predicting no change"}}, "known_limit": "Against measurements of liquid metals on crystals with a gap, this method's works of separation did worse than predicting no change. They are those of ideal, clean faces, and can be many times the measured ones, above all on diamond, SiC and nitrides. Our DFT code often warns that a k-mesh, which is shifted off Γ, lacks the crystal's symmetry. For 107 bulk crystals with that warning, the HSE06 gaps were within 0.1 eV of VASP's. Its effect on the slabs is untested.", "warnings": ["Nothing tests how far the two crystals would react in time, or whether this interface could be grown. Other faces, endings or oxygen contents can give very different values."], "caution": "Some of these results are doubtful; see the notes after them.", "substrate": {"formula": "InSb", "space_group": "F-43m", "lattice_lengths_A": [6.528, 6.528, 6.528], "face": "(110)", "cells_in_the_ending": 1, "outer_planes_before_relaxing": "InSb, InSb at 2.3 Å", "on_the_relaxed_bare_face": "each element's outermost atom lies at a depth of 0.0 Å for Sb and 0.8 Å for In", "hse06_gap_eV": 0.09, "r2scan_rvv10_gap_without_spin_orbit_coupling_eV": 0.09, "spin_orbit_coupling_included": true, "bare_ionisation_energy_eV": 4.59, "bare_electron_affinity_eV": 4.5}, "film": {"formula": "NiS", "space_group": "R3m", "lattice_lengths_A": [9.471, 9.471, 3.118], "face": "(02-21)", "cells_in_the_ending": 1, "outer_planes_before_relaxing": "Ni, S₂ at 0.9 Å, Ni₂ at 1.2 Å, S at 1.7 Å", "on_the_relaxed_bare_face": "each element's outermost atom lies at a depth of 0.0 Å for S and 0.6 Å for Ni", "note": "The lattice lengths are the unstrained crystal's, and the bare levels the strained film's.", "bare_work_function_eV": 5.35}, "fit": "2 cells of NiS(02-21) on 2 of InSb(110), with [01-1-4] along [001], in 60.3 Å² and 100 atoms; the film is strained by −2.5% and −5.0% in the plane and +4.1% along its normal", "values": {"electron_barrier_eV": -0.12, "hole_barrier_eV": 0.21, "work_of_separation_J_per_m2": 0.71, "shortest_distance_across_A": 2.52, "interface_dipole_eV": 0.97}, "standard_errors": {"electron_barrier_eV": 0.2, "hole_barrier_eV": 0.2, "interface_dipole_eV": 0.2}, "definitions": {"electron_barrier_eV": "The substrate's conduction edge less the Fermi level.", "hole_barrier_eV": "The Fermi level less the substrate's valence edge.", "work_of_separation_J_per_m2": "The energy to part the interface into two relaxed slabs, with the film still strained.", "shortest_distance_across_A": "The shortest distance between an atom of the substrate and one of the film.", "interface_dipole_eV": "How far joining raises the film's levels against the substrate's, from where a common vacuum level puts them.", "standard_errors": "Rough allowances for tied endings, a field in a slab, charge in r²SCAN's bands or a semimetal's gap on the k-mesh. They aren't statistical, and leave out the method's own error."}, "search": ["the learned potential PET-MAD, with D3's dispersion, relaxed 32 placings, and has a work of separation of 0.72 J/m² for this one", "InSb ends, before relaxing and in one cell of its face, in InSb, InSb at 2.3 Å", "NiS ends, before relaxing and in one cell of its face, in Ni, S₂ at 0.9 Å, Ni₂ at 1.2 Å, S at 1.7 Å"], "other_endings": [], "bonding": "shortest distance across 2.52 Å (Ni–Sb, the film's atom first); contacts within 1.17 times their covalent radii and 0.7 Å of both atoms' shortest: Ni–Sb 3.3 per nm² at 2.52–2.72 Å, S–In 3.3 per nm² at 2.55–2.65 Å", "structure": {"cell_A": [[0.0, 6.528, 0.0], [-9.231, 0.0, 0.0], [0.0, 0.0, 48.0]], "symbols": "In Sb In Sb In Sb In Sb In Sb In Sb In Sb In Sb In Sb In Sb In Sb In Sb In Sb In Sb In Sb In Sb In Sb In Sb In Sb In Sb S Ni Ni S S Ni S Ni Ni S S Ni S Ni Ni S S Ni S Ni Ni S S Ni S Ni Ni S S Ni S Ni Ni S S Ni S Ni Ni S S Ni S Ni Ni S S Ni S Ni Ni S S Ni S Ni Ni S S Ni", "substrate_atoms": 40, "positions_from_the_learned_potential_A": [[-2.31, 3.73, 7.5], [-4.62, 5.1, 6.69], [-4.61, 6.47, 9.19], [-2.3, 1.58, 9.28], [-2.31, 3.26, 11.56], [-4.62, 4.9, 11.56], [-4.62, 0.0, 13.86], [-2.31, 1.63, 13.86], [-2.31, 3.26, 16.17], [-4.62, 4.9, 16.17], [-4.62, 0.0, 18.48], [-2.31, 1.63, 18.48], [-2.31, 3.26, 20.79], [-4.62, 4.9, 20.79], [-4.62, 0.0, 23.1], [-2.31, 1.63, 23.1], [-2.31, 3.32, 25.34], [-4.66, 4.82, 25.32], [-4.25, 0.33, 27.17], [-2.19, 2.09, 27.9], [-6.93, 3.73, 7.5], [-9.23, 5.1, 6.69], [-9.22, 6.47, 9.19], [-6.92, 1.58, 9.28], [-6.92, 3.26, 11.56], [0.0, 4.9, 11.56], [0.0, 0.0, 13.86], [-6.92, 1.63, 13.86], [-6.92, 3.26, 16.17], [0.0, 4.9, 16.17], [0.0, 0.0, 18.48], [-6.92, 1.63, 18.48], [-6.92, 3.26, 20.79], [0.0, 4.9, 20.79], [0.0, 0.0, 23.1], [-6.92, 1.63, 23.1], [-6.99, 3.18, 25.5], [-0.0, 4.88, 25.39], [-0.24, 0.11, 27.56], [-6.89, 1.31, 27.63], [-6.09, 0.28, 41.31], [-4.87, 5.22, 40.61], [-7.3, 5.22, 40.6], [-3.03, 6.29, 40.63], [-9.13, 6.29, 40.63], [-6.08, 1.77, 39.71], [-6.08, 5.13, 38.75], [-0.22, 0.14, 38.38], [-2.72, 0.14, 38.38], [-7.63, 1.24, 37.98], [-4.54, 1.24, 37.98], [-6.08, 6.51, 37.01], [-6.08, 3.4, 36.32], [-4.86, 1.67, 35.76], [-7.3, 1.67, 35.75], [-7.63, 6.01, 35.4], [-4.53, 6.01, 35.4], [-6.07, 4.74, 34.44], [-6.08, 1.67, 33.75], [-4.87, 6.48, 33.18], [-7.33, 6.45, 33.22], [-3.11, 1.04, 32.64], [-9.11, 1.08, 32.84], [-6.02, 3.12, 32.05], [-6.37, 6.46, 31.14], [-0.2, 1.63, 30.68], [-2.93, 1.55, 30.45], [-8.34, 3.05, 29.41], [-4.85, 2.72, 30.23], [-6.8, 1.78, 30.09], [-1.47, 3.54, 41.31], [-0.25, 1.96, 40.61], [-2.68, 1.96, 40.6], [-7.65, 3.03, 40.63], [-4.52, 3.03, 40.63], [-1.47, 5.03, 39.71], [-1.47, 1.86, 38.75], [-4.84, 3.41, 38.38], [-7.33, 3.41, 38.38], [-3.01, 4.5, 37.98], [-9.16, 4.51, 37.98], [-1.47, 3.24, 37.01], [-1.47, 0.13, 36.32], [-0.25, 4.94, 35.76], [-2.69, 4.93, 35.75], [-3.02, 2.75, 35.4], [-9.15, 2.75, 35.4], [-1.45, 1.47, 34.45], [-1.46, 4.96, 33.74], [-0.26, 3.21, 33.2], [-2.7, 3.18, 33.23], [-7.69, 4.28, 32.77], [-4.47, 4.36, 32.85], [-1.4, 6.4, 31.99], [-1.66, 3.17, 31.23], [-4.92, 4.87, 30.73], [-7.6, 4.73, 30.59], [-3.67, 6.14, 29.53], [-0.18, 5.9, 30.1], [-2.12, 4.89, 30.14]], "relaxed_positions_A": [[-2.31, 3.73, 7.5], [-4.62, 5.1, 6.69], [-4.61, 6.47, 9.19], [-2.3, 1.58, 9.28], [-2.31, 3.26, 11.56], [-4.62, 4.9, 11.56], [-4.62, 0.0, 13.86], [-2.31, 1.63, 13.86], [-2.31, 3.26, 16.17], [-4.62, 4.9, 16.17], [-4.62, 0.0, 18.48], [-2.31, 1.63, 18.48], [-2.31, 3.26, 20.79], [-4.62, 4.9, 20.79], [-4.62, 0.0, 23.1], [-2.31, 1.63, 23.1], [-2.28, 3.31, 25.34], [-4.64, 4.79, 25.31], [-4.28, 0.26, 27.21], [-2.23, 2.05, 27.88], [-6.93, 3.73, 7.5], [-9.23, 5.1, 6.69], [-9.22, 6.47, 9.19], [-6.92, 1.58, 9.28], [-6.92, 3.26, 11.56], [0.0, 4.9, 11.56], [0.0, 0.0, 13.86], [-6.92, 1.63, 13.86], [-6.92, 3.26, 16.17], [0.0, 4.9, 16.17], [0.0, 0.0, 18.48], [-6.92, 1.63, 18.48], [-6.92, 3.26, 20.79], [0.0, 4.9, 20.79], [0.0, 0.0, 23.1], [-6.92, 1.63, 23.1], [-6.96, 3.15, 25.53], [0.02, 4.87, 25.38], [-0.25, 0.08, 27.58], [-6.9, 1.25, 27.62], [-6.08, 0.35, 41.35], [-4.87, 5.29, 40.65], [-7.3, 5.29, 40.64], [-3.03, 6.36, 40.67], [-9.13, 6.36, 40.67], [-6.08, 1.83, 39.75], [-6.08, 5.19, 38.79], [-0.22, 0.21, 38.42], [-2.71, 0.21, 38.42], [-7.63, 1.31, 38.02], [-4.54, 1.31, 38.02], [-6.08, 6.58, 37.05], [-6.08, 3.47, 36.36], [-4.86, 1.74, 35.8], [-7.3, 1.74, 35.79], [-7.63, 6.08, 35.44], [-4.53, 6.08, 35.44], [-6.08, 4.81, 34.52], [-6.08, 1.71, 33.73], [-4.86, 6.51, 33.22], [-7.32, 6.49, 33.23], [-3.1, 1.07, 32.67], [-9.15, 1.09, 32.91], [-6.04, 3.15, 32.0], [-6.42, 6.49, 31.14], [-0.14, 1.7, 30.77], [-2.95, 1.56, 30.47], [-8.34, 3.08, 29.41], [-4.85, 2.77, 30.21], [-6.79, 1.81, 30.07], [-1.47, 3.61, 41.35], [-0.25, 2.03, 40.65], [-2.68, 2.03, 40.64], [-7.65, 3.1, 40.67], [-4.52, 3.1, 40.67], [-1.47, 5.1, 39.75], [-1.47, 1.93, 38.79], [-4.84, 3.47, 38.42], [-7.33, 3.47, 38.42], [-3.01, 4.57, 38.02], [-9.16, 4.57, 38.02], [-1.47, 3.31, 37.05], [-1.47, 0.2, 36.36], [-0.24, 5.01, 35.8], [-2.69, 5.0, 35.79], [-3.02, 2.81, 35.44], [-9.15, 2.82, 35.44], [-1.46, 1.53, 34.52], [-1.47, 5.0, 33.73], [-0.25, 3.22, 33.25], [-2.7, 3.21, 33.25], [-7.67, 4.3, 32.84], [-4.51, 4.38, 32.91], [-1.42, 6.43, 31.95], [-1.69, 3.2, 31.21], [-4.99, 4.9, 30.76], [-7.6, 4.73, 30.61], [-3.68, 6.12, 29.59], [-0.12, 5.96, 30.14], [-2.04, 4.94, 30.11]], "largest_force_eV_per_A": 0.037}, "notes_on_the_results": {"warnings": ["r²SCAN inverts InSb's bands, at least with spin–orbit coupling, so its shifts are those of its p and s levels at Γ, which were told apart once beforehand. Its edges are less sure for that.", "The Fermi level has reached r²SCAN's own conduction band, whose carriers hold it back, so the barriers are less sure. The edges are read just behind the relaxed atoms.", "A negative barrier's size isn't reliable, since the edges were corrected after the charge had settled, and the k-mesh misses the band's extremum. It means that there is little or no barrier, and that the other is about the gap.", "The joined cell has rearranged, moving an atom of S in NiS by 1.3 Å, and another search could end elsewhere.", "Alone, the slab of NiS has rearranged, moving an atom of S by 1.2 Å, much as in the joined cell. Its bare levels are that slab's, and the work is measured against it."]}, "run_times": ["structure search with the learned potential PET-MAD and D3 (100 atoms): 137 s on 16 vCPUs (Intel Xeon).", "r²SCAN+rVV10 potentials and edges of a bulk crystal in our DFT code (2 atoms): 5 s on 16 vCPUs (AMD EPYC).", "HSE06 band edges of a bulk crystal in our DFT code (2 atoms): 6 s on 16 vCPUs (AMD EPYC).", "r²SCAN+rVV10 relaxation of a slab in our DFT code, 3 runs (40 to 100 atoms): 67 to 319 s each on 16 vCPUs (AMD EPYC).", "r²SCAN+rVV10 single point of a slab in our DFT code, 3 runs (40 to 100 atoms): 85 to 324 s each on 16 vCPUs (AMD EPYC)."]}